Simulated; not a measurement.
{"material": "I4/mmm Th₂N₂Te(101) on P6₃mc InN(10-10)", "family": "junctions of semiconductors and insulators", "design": {"substrate": "InN", "film": "Th2N2Te", "fit": 1}, "method": "One abrupt interface between two stoichiometric slabs in vacuum, at 0 K, with the film strained to the substrate. Indices are on the axes of each space group's standard setting. Each crystal was relaxed beforehand in r²SCAN+rVV10 in VASP. The learned potential PET-MAD ranked its faces and endings, and with D3 chose the arrangement, and but for magnetic metals and some other magnets set the film's thinning and inner displacements and each slab's far face, which DFT holds as they are. r²SCAN+rVV10 in our DFT code (PAW, 480 eV, dipole correction) relaxed up to 6 Å on each side of the interface, and the same atoms of each slab alone, for up to three pairs of endings. The values are those of the pair with the highest work of separation less the cost of its two cuts, which is the potential's less what the bare slabs gain in DFT. Band edges are those of the unstrained bulk crystals in HSE06, plus any spin–orbit shift from r²SCAN in VASP, lined up by the atoms' potentials in each slab's middle, and followed to the interface along any field there.", "check_against_measurements": {"summary": "The valence offsets were compared with published measurements on 103 pairs, whatever face was measured, and the conduction offsets on 40, many of them derived from measured gaps. They were 0.91 and 0.93 eV off (root mean square). Half of the valence offsets were within 0.38 eV, but 19 missed by over 1 eV, and the worst by 3.9 eV. Sorted afterwards, those with a face that is said to be made neutral by a partly filled plane, or with a warning of a field, did no better than predicting no change, and those with a gap of over 6 eV were about 1.2 eV off. The work and the dipole are unchecked. About a fifth of the library was added after this comparison: most of its magnets, ordered alloys and semimetals, every crystal of over 24 atoms, and those with Pr, Nd or a noble gas.", "properties": {"valence offset": {"bar": "missed, with a mean error in a change of 0.92 eV, against a bar of 0.35 and 1.76 for predicting no change", "least_change_taken_as_resolved": "0.95 eV"}, "conduction offset": {"bar": "missed, with a mean error in a change of 0.70 eV, against a bar of 0.35 and 1.42 for predicting no change", "least_change_taken_as_resolved": "0.95 eV"}}}, "known_limit": "Our DFT code often warns that a k-mesh, which is shifted off Γ, lacks the crystal's symmetry. For 107 bulk crystals with that warning, the HSE06 gaps were within 0.1 eV of VASP's. Its effect on the slabs is untested.", "warnings": ["Nothing tests how far the two crystals would react in time, or whether this interface could be grown. Other faces, endings or oxygen contents can give very different values."], "caution": "Some of these results are doubtful; see the notes after them.", "substrate": {"formula": "InN", "space_group": "P6_3mc", "lattice_lengths_A": [3.54, 3.54, 5.723], "face": "(10-10)", "cells_in_the_ending": 1, "outer_planes_before_relaxing": "InN, InN at 1.0 Å", "on_the_relaxed_bare_face": "each element's outermost atom lies at a depth of 0.0 Å for N and 0.3 Å for In", "hse06_gap_eV": 0.68, "r2scan_rvv10_gap_without_spin_orbit_coupling_eV": 0.04, "spin_orbit_coupling_included": true, "bare_ionisation_energy_eV": 5.9, "bare_electron_affinity_eV": 5.21}, "film": {"formula": "Th2N2Te", "space_group": "I4/mmm", "lattice_lengths_A": [4.096, 4.096, 13.086], "face": "(101)", "cells_in_the_ending": 1, "outer_planes_before_relaxing": "Th, N at 0.3 Å, Te at 1.3 Å, N at 2.3 Å", "on_the_relaxed_bare_face": "each element's outermost atom lies at a depth of 0.0 Å for Th, 0.1 Å for N and 1.2 Å for Te", "note": "The lattice lengths are the unstrained crystal's, and the bare levels the strained film's.", "hse06_gap_eV": 2.05, "r2scan_rvv10_gap_without_spin_orbit_coupling_eV": 1.98, "spin_orbit_coupling_included": true, "bare_ionisation_energy_eV": 3.02, "bare_electron_affinity_eV": 0.97}, "fit": "3 cells of Th₂N₂Te(101) on 4 of InN(10-10), with [1-1-1] along [1-210], in 81.0 Å² and 203 atoms; the film is strained by −1.0% and −2.8% in the plane and +1.3% along its normal", "values": {"valence_offset_eV": 1.24, "conduction_offset_eV": 2.6, "work_of_separation_J_per_m2": 1.3, "shortest_distance_across_A": 2.21, "interface_dipole_eV": -1.64, "alignment": "a broken gap (type III), with the lower conduction edge in InN and the higher valence edge in Th₂N₂Te"}, "standard_errors": {"valence_offset_eV": 0.2, "conduction_offset_eV": 0.2, "interface_dipole_eV": 0.2}, "definitions": {"valence_offset_eV": "The film's valence edge less the substrate's.", "conduction_offset_eV": "The film's conduction edge less the substrate's.", "work_of_separation_J_per_m2": "The energy to part the interface into two relaxed slabs, with the film still strained.", "shortest_distance_across_A": "The shortest distance between an atom of the substrate and one of the film.", "interface_dipole_eV": "How far joining raises the film's levels against the substrate's, from where a common vacuum level puts them.", "standard_errors": "Rough allowances for tied endings, a field in a slab, charge in r²SCAN's bands or a semimetal's gap on the k-mesh. They aren't statistical, and leave out the method's own error."}, "search": ["the learned potential PET-MAD, with D3's dispersion, relaxed 32 placings, and has a work of separation of 1.35 J/m² for this one", "InN ends, before relaxing and in one cell of its face, in InN, InN at 1.0 Å", "Th₂N₂Te ends, before relaxing and in one cell of its face, in Th, N at 0.3 Å, Te at 1.3 Å, N at 2.3 Å"], "other_endings": [], "bonding": "shortest distance across 2.21 Å (N–In, the film's atom first); contacts within 1.17 times their covalent radii and 0.7 Å of both atoms' shortest: N–In 2.5 per nm² at 2.21–2.23 Å, Th–N 6.2 per nm² at 2.47–2.85 Å, Te–In 2.5 per nm² at 3.00–3.13 Å, Th–In 1.2 per nm² at 3.10 Å", "structure": {"cell_A": [[-7.081, 0.0, 0.0], [-3.54, -11.446, 0.0], [0.0, 0.0, 56.0]], "symbols": "In N In N In N In N In N In N In N In N In N In N In N In N In N In N In N In N In N In N In N In N In N In N In N In N In N In N In N In N In N In N In N In N In N In N In N In N In N In N In N In N In N In N In N In N In N In N In N In N In N In N In N In N In N In N In N In N In N In N In N In N In N In N In N In N Th N Te N Th Th N Te N Th Th N Te N Th Th N Te N Th Th N Te N Th Th N Te N Th Th N Te N Th Th N Te N Th Th N Te N Th Th N Te N Th Th N Te N Th Th N Te N Th Th N Te N Th Th N Te N Th Th N Te N Th", "substrate_atoms": 128, "positions_from_the_learned_potential_A": [[-5.31, -5.89, 6.99], [-5.31, -2.18, 6.7], [-7.08, -2.84, 7.63], [-7.08, -5.0, 7.72], [-3.54, -5.73, 9.82], [-3.54, -2.16, 9.75], [-5.31, -2.84, 10.77], [-5.31, -5.01, 10.78], [-5.31, -5.71, 12.82], [-5.31, -2.16, 12.82], [-7.08, -2.85, 13.84], [-7.08, -5.02, 13.84], [-3.54, -5.71, 15.89], [-3.54, -2.16, 15.89], [-5.31, -2.85, 16.91], [-5.31, -5.02, 16.91], [-5.31, -5.71, 18.95], [-5.31, -2.16, 18.95], [-7.08, -2.85, 19.98], [-7.08, -5.02, 19.98], [-3.54, -5.71, 22.02], [-3.54, -2.16, 22.02], [-5.31, -2.85, 23.04], [-5.31, -5.02, 23.04], [-5.33, -5.72, 25.03], [-5.29, -2.15, 25.12], [-7.04, -2.85, 26.11], [-7.04, -5.02, 26.13], [-3.62, -5.8, 27.81], [-3.48, -2.15, 28.38], [-5.26, -3.0, 29.31], [-5.1, -5.15, 29.23], [-8.85, -5.89, 6.99], [-1.77, -2.18, 6.7], [-3.54, -2.84, 7.63], [-3.54, -5.0, 7.72], [-7.08, -5.73, 9.82], [-7.08, -2.16, 9.75], [-1.77, -2.84, 10.77], [-1.77, -5.01, 10.78], [-1.77, -5.71, 12.82], [-1.77, -2.16, 12.82], [-3.54, -2.85, 13.84], [-3.54, -5.02, 13.84], [-7.08, -5.71, 15.89], [-7.08, -2.16, 15.89], [-1.77, -2.85, 16.91], [-1.77, -5.02, 16.91], [-1.77, -5.71, 18.95], [-1.77, -2.16, 18.95], [-3.54, -2.85, 19.98], [-3.54, -5.02, 19.98], [-7.08, -5.71, 22.02], [-7.08, -2.16, 22.02], [-1.77, -2.85, 23.04], [-1.77, -5.02, 23.04], [-8.8, -5.69, 25.06], [-1.75, -2.17, 25.14], [-3.53, -2.78, 26.17], [-3.54, -4.93, 25.93], [-6.91, -5.72, 28.18], [-7.02, -2.26, 28.28], [-1.68, -3.33, 29.0], [-1.83, -5.45, 28.96], [-1.77, -0.17, 6.99], [-5.31, -7.91, 6.7], [-7.08, -8.57, 7.63], [-7.08, -10.72, 7.72], [-7.08, -0.01, 9.82], [-3.54, -7.89, 9.75], [-5.31, -8.56, 10.77], [-5.31, -10.73, 10.78], [-5.31, -11.44, 12.82], [-5.31, -7.88, 12.82], [-7.08, -8.57, 13.84], [-7.08, -10.74, 13.84], [-3.54, -11.44, 15.89], [-3.54, -7.88, 15.89], [-5.31, -8.57, 16.91], [-5.31, -10.74, 16.91], [-5.31, -11.44, 18.95], [-5.31, -7.88, 18.95], [-7.08, -8.57, 19.98], [-7.08, -10.74, 19.98], [-3.54, -11.44, 22.02], [-3.54, -7.88, 22.02], [-5.31, -8.57, 23.04], [-5.31, -10.74, 23.04], [-1.8, -0.01, 25.08], [-5.32, -7.9, 25.1], [-7.12, -8.63, 26.0], [-7.09, -10.79, 26.22], [-7.09, -0.06, 28.18], [-3.61, -7.94, 28.05], [-5.41, -8.7, 28.79], [-5.31, -10.76, 29.37], [-5.31, -0.17, 6.99], [-8.85, -7.91, 6.7], [-3.54, -8.57, 7.63], [-3.54, -10.72, 7.72], [-3.54, -0.01, 9.82], [-7.08, -7.89, 9.75], [-8.85, -8.56, 10.77], [-8.85, -10.73, 10.78], [-8.85, -11.44, 12.82], [-8.85, -7.88, 12.82], [-3.54, -8.57, 13.84], [-3.54, -10.74, 13.84], [-7.08, -11.44, 15.89], [-7.08, -7.88, 15.89], [-8.85, -8.57, 16.91], [-8.85, -10.74, 16.91], [-8.85, -11.44, 18.95], [-8.85, -7.88, 18.95], [-3.54, -8.57, 19.98], [-3.54, -10.74, 19.98], [-7.08, -11.44, 22.02], [-7.08, -7.88, 22.02], [-8.85, -8.57, 23.04], [-8.85, -10.74, 23.04], [-8.85, -11.44, 25.08], [-8.87, -7.87, 25.08], [-3.54, -8.67, 26.01], [-3.56, -10.83, 26.13], [-7.21, -11.37, 28.34], [-7.1, -7.84, 28.03], [-8.82, -8.28, 29.13], [-9.01, -10.5, 29.26], [-7.36, -10.51, 49.3], [-5.36, -0.68, 49.22], [-4.42, -9.29, 48.19], [-8.01, -10.32, 47.23], [-6.16, -0.44, 46.99], [-6.47, -10.79, 45.49], [-4.64, -0.91, 45.22], [-3.48, -9.59, 44.24], [-7.0, -10.64, 43.26], [-5.1, -0.75, 42.92], [-5.4, -11.14, 41.62], [-5.87, -8.89, 41.27], [-9.4, -9.93, 40.28], [-5.84, -10.98, 39.3], [-6.3, -8.72, 38.96], [-0.71, -0.04, 37.66], [-4.71, -9.23, 37.31], [-8.25, -10.27, 36.32], [-4.71, -11.33, 35.41], [-5.12, -9.09, 34.97], [-6.64, -0.46, 33.83], [-3.46, -9.63, 33.37], [-7.22, -10.52, 32.67], [-7.16, -0.48, 31.63], [-3.53, -9.85, 31.04], [-5.0, -2.88, 49.3], [-6.54, -4.5, 49.22], [-2.06, -1.66, 48.19], [-5.65, -2.69, 47.23], [-7.34, -4.25, 46.99], [-4.11, -3.16, 45.49], [-5.82, -4.72, 45.22], [-1.12, -1.96, 44.24], [-4.64, -3.01, 43.26], [-6.28, -4.56, 42.92], [-3.04, -3.51, 41.62], [-3.51, -1.26, 41.27], [-7.04, -2.3, 40.28], [-3.48, -3.35, 39.3], [-3.94, -1.09, 38.96], [-1.89, -3.85, 37.66], [-2.35, -1.6, 37.31], [-5.89, -2.64, 36.32], [-2.38, -3.72, 35.35], [-2.9, -1.43, 35.1], [-7.99, -4.11, 33.47], [-1.42, -1.88, 33.46], [-4.93, -2.96, 32.34], [-1.7, -3.63, 31.24], [-2.05, -1.39, 31.36], [-6.18, -6.69, 49.3], [-7.72, -8.31, 49.22], [-3.24, -5.47, 48.19], [-6.83, -6.5, 47.23], [-8.52, -8.07, 46.99], [-5.29, -6.98, 45.49], [-7.0, -8.54, 45.22], [-2.3, -5.78, 44.24], [-5.82, -6.82, 43.26], [-7.46, -8.38, 42.92], [-4.22, -7.33, 41.62], [-4.69, -5.07, 41.27], [-8.22, -6.12, 40.28], [-4.66, -7.16, 39.3], [-5.12, -4.9, 38.96], [-3.07, -7.67, 37.66], [-3.53, -5.41, 37.31], [-7.07, -6.46, 36.32], [-3.47, -7.49, 35.34], [-4.03, -5.28, 35.02], [-8.99, -7.93, 33.6], [-2.5, -5.71, 33.25], [-5.96, -6.88, 32.45], [-9.48, -7.8, 31.18], [-3.19, -5.58, 31.02]], "relaxed_positions_A": [[-5.31, -5.89, 6.99], [-5.31, -2.18, 6.7], [-7.08, -2.84, 7.63], [-7.08, -5.0, 7.72], [-3.54, -5.73, 9.82], [-3.54, -2.16, 9.75], [-5.31, -2.84, 10.77], [-5.31, -5.01, 10.78], [-5.31, -5.71, 12.82], [-5.31, -2.16, 12.82], [-7.08, -2.85, 13.84], [-7.08, -5.02, 13.84], [-3.54, -5.71, 15.89], [-3.54, -2.16, 15.89], [-5.31, -2.85, 16.91], [-5.31, -5.02, 16.91], [-5.31, -5.71, 18.95], [-5.31, -2.16, 18.95], [-7.08, -2.85, 19.98], [-7.08, -5.02, 19.98], [-3.54, -5.71, 22.02], [-3.54, -2.16, 22.02], [-5.31, -2.85, 23.04], [-5.31, -5.02, 23.04], [-5.33, -5.72, 25.04], [-5.28, -2.14, 25.1], [-7.04, -2.84, 26.12], [-7.05, -5.0, 26.1], [-3.64, -5.8, 27.8], [-3.45, -2.12, 28.35], [-5.25, -2.94, 29.31], [-5.12, -5.07, 29.15], [-8.85, -5.89, 6.99], [-1.77, -2.18, 6.7], [-3.54, -2.84, 7.63], [-3.54, -5.0, 7.72], [-7.08, -5.73, 9.82], [-7.08, -2.16, 9.75], [-1.77, -2.84, 10.77], [-1.77, -5.01, 10.78], [-1.77, -5.71, 12.82], [-1.77, -2.16, 12.82], [-3.54, -2.85, 13.84], [-3.54, -5.02, 13.84], [-7.08, -5.71, 15.89], [-7.08, -2.16, 15.89], [-1.77, -2.85, 16.91], [-1.77, -5.02, 16.91], [-1.77, -5.71, 18.95], [-1.77, -2.16, 18.95], [-3.54, -2.85, 19.98], [-3.54, -5.02, 19.98], [-7.08, -5.71, 22.02], [-7.08, -2.16, 22.02], [-1.77, -2.85, 23.04], [-1.77, -5.02, 23.04], [-8.81, -5.71, 25.08], [-1.75, -2.17, 25.12], [-3.53, -2.77, 26.19], [-3.54, -4.92, 25.9], [-6.92, -5.7, 28.17], [-7.02, -2.22, 28.25], [-1.66, -3.32, 28.99], [-1.84, -5.43, 28.89], [-1.77, -0.17, 6.99], [-5.31, -7.91, 6.7], [-7.08, -8.57, 7.63], [-7.08, -10.72, 7.72], [-7.08, -0.01, 9.82], [-3.54, -7.89, 9.75], [-5.31, -8.56, 10.77], [-5.31, -10.73, 10.78], [-5.31, -11.44, 12.82], [-5.31, -7.88, 12.82], [-7.08, -8.57, 13.84], [-7.08, -10.74, 13.84], [-3.54, -11.44, 15.89], [-3.54, -7.88, 15.89], [-5.31, -8.57, 16.91], [-5.31, -10.74, 16.91], [-5.31, -11.44, 18.95], [-5.31, -7.88, 18.95], [-7.08, -8.57, 19.98], [-7.08, -10.74, 19.98], [-3.54, -11.44, 22.02], [-3.54, -7.88, 22.02], [-5.31, -8.57, 23.04], [-5.31, -10.74, 23.04], [-1.8, -0.01, 25.09], [-5.32, -7.89, 25.08], [-7.1, -8.62, 26.05], [-7.08, -10.79, 26.19], [-7.12, -0.01, 28.18], [-3.7, -7.92, 28.13], [-5.49, -8.51, 29.19], [-5.31, -10.71, 29.38], [-5.31, -0.17, 6.99], [-8.85, -7.91, 6.7], [-3.54, -8.57, 7.63], [-3.54, -10.72, 7.72], [-3.54, -0.01, 9.82], [-7.08, -7.89, 9.75], [-8.85, -8.56, 10.77], [-8.85, -10.73, 10.78], [-8.85, -11.44, 12.82], [-8.85, -7.88, 12.82], [-3.54, -8.57, 13.84], [-3.54, -10.74, 13.84], [-7.08, -11.44, 15.89], [-7.08, -7.88, 15.89], [-8.85, -8.57, 16.91], [-8.85, -10.74, 16.91], [-8.85, -11.44, 18.95], [-8.85, -7.88, 18.95], [-3.54, -8.57, 19.98], [-3.54, -10.74, 19.98], [-7.08, -11.44, 22.02], [-7.08, -7.88, 22.02], [-8.85, -8.57, 23.04], [-8.85, -10.74, 23.04], [-8.85, -11.43, 25.1], [-8.89, -7.89, 25.1], [-3.58, -8.66, 26.1], [-3.57, -10.81, 26.12], [-7.16, -11.32, 28.34], [-7.08, -7.84, 28.04], [-8.84, -8.24, 29.09], [-8.98, -10.49, 29.15], [-7.37, -10.51, 49.28], [-5.37, -0.68, 49.19], [-4.43, -9.29, 48.17], [-8.02, -10.32, 47.21], [-6.17, -0.44, 46.97], [-6.48, -10.79, 45.47], [-4.65, -0.91, 45.2], [-3.49, -9.6, 44.22], [-7.01, -10.64, 43.24], [-5.11, -0.75, 42.9], [-5.41, -11.15, 41.6], [-5.88, -8.89, 41.25], [-9.41, -9.94, 40.26], [-5.85, -10.98, 39.28], [-6.31, -8.72, 38.94], [-0.72, -0.04, 37.64], [-4.72, -9.23, 37.29], [-8.26, -10.28, 36.3], [-4.72, -11.33, 35.37], [-5.13, -9.11, 34.93], [-6.63, -0.48, 33.82], [-3.44, -9.64, 33.37], [-7.28, -10.58, 32.65], [-7.12, -0.52, 31.6], [-3.42, -9.89, 31.02], [-5.01, -2.88, 49.28], [-6.55, -4.5, 49.19], [-2.07, -1.66, 48.17], [-5.66, -2.69, 47.21], [-7.35, -4.26, 46.97], [-4.12, -3.16, 45.47], [-5.83, -4.72, 45.2], [-1.13, -1.97, 44.22], [-4.65, -3.01, 43.24], [-6.29, -4.57, 42.9], [-3.05, -3.52, 41.6], [-3.52, -1.26, 41.25], [-7.05, -2.31, 40.26], [-3.49, -3.35, 39.28], [-3.95, -1.09, 38.94], [-1.9, -3.86, 37.64], [-2.36, -1.6, 37.29], [-5.9, -2.65, 36.3], [-2.38, -3.73, 35.3], [-2.92, -1.43, 35.07], [-8.0, -4.08, 33.45], [-1.42, -1.9, 33.43], [-4.95, -3.03, 32.3], [-1.68, -3.62, 31.2], [-2.04, -1.36, 31.31], [-6.19, -6.7, 49.28], [-7.73, -8.32, 49.19], [-3.25, -5.48, 48.17], [-6.84, -6.5, 47.21], [-8.53, -8.07, 46.97], [-5.3, -6.98, 45.47], [-7.01, -8.54, 45.2], [-2.31, -5.78, 44.22], [-5.83, -6.83, 43.24], [-7.47, -8.38, 42.9], [-4.23, -7.33, 41.6], [-4.7, -5.08, 41.25], [-8.23, -6.12, 40.26], [-4.67, -7.17, 39.28], [-5.13, -4.91, 38.94], [-3.08, -7.67, 37.64], [-3.54, -5.42, 37.29], [-7.08, -6.46, 36.3], [-3.49, -7.49, 35.29], [-4.03, -5.28, 35.0], [-8.98, -7.94, 33.59], [-2.49, -5.72, 33.21], [-5.88, -7.16, 31.98], [-9.42, -7.79, 31.17], [-3.13, -5.6, 30.99]], "largest_force_eV_per_A": 0.05}, "notes_on_the_results": {"warnings": ["r²SCAN all but closes InN's gap, so its edges are less sure.", "In r²SCAN's narrower gaps the two crystals' bands overlap, so charge that passes between them may make the offsets too small."]}, "run_times": ["structure search with the learned potential PET-MAD and D3 (203 atoms): 342 s on 16 vCPUs (AMD EPYC).", "r²SCAN+rVV10 potentials and edges of a bulk crystal in our DFT code, 2 runs (4 to 5 atoms): 4 s each on 16 vCPUs (AMD EPYC).", "HSE06 band edges of a bulk crystal in our DFT code, 2 runs (4 to 5 atoms): 6 to 9 s each on 16 vCPUs (AMD EPYC).", "r²SCAN+rVV10 relaxation of a slab in our DFT code, 3 runs (75 to 203 atoms): 244 to 4,362 s each on 16 vCPUs (AMD EPYC, Intel Xeon).", "r²SCAN+rVV10 single point of a slab in our DFT code, 3 runs (75 to 203 atoms): 28 to 325 s each on 16 vCPUs (AMD EPYC, Intel Xeon)."]}